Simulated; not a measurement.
{"subject": "Segregation of P to the Σ9 (114)[1-10] symmetric tilt boundary of Mo (bcc)", "series": ["Guests at the Σ9 (114)[1-10] symmetric tilt boundary of Mo (bcc), in which the guest changes", "P at the grain boundaries of Mo (bcc), in which the boundary changes", "P at the Σ9 (114)[1-10] symmetric tilt boundary of bcc metals, in which the host changes"], "method": "Plane-wave PAW r²SCAN, at a cutoff of 450 eV, with no spin–orbit coupling, zero-point energy or entropy. The periodic cell has 144 sites and one guest for every 0.84 nm² of the boundary, 8.9 Å from its images. Its size is fixed, and its second boundary, whose atoms are held, is 13.6 Å away. The learned potential PET-MAD proposed forms at the boundary from 68 starts. r²SCAN relaxed 8 of those forms, mostly the likeliest to be lowest. The perfect crystal, in a cell of 128 sites, was searched likewise. The starts had the guest both on sites and in holes, and an atom that it replaces goes to the perfect crystal. A guest beside a vacancy wasn't tried, and a large one may lie lower there. Relaxations ran to 0.015 eV/Å, looser than the program's default, on 5 k-points with a Gaussian smearing of 0.25 eV. Each energy is a single point on 24 k-points, at a smearing of 0.15 eV, with a search for lower electronic states, extrapolated to no smearing. In those the program solves a few k-points and interpolates to the rest, which isn't its default, and the search's trials take a coarser mesh. The other cells' meshes are about as dense. The other methods are such single points on r²SCAN's lowest structures, scaled to their own volume of Mo: PBEsol (300 eV, lengths × 0.9932) and RPBE (300 eV, lengths × 1.008). Neighbours are an element's atoms up to 1.25 times as far as its nearest. A segregation energy is a form's energy less that of the guest's lowest form in the perfect crystal, so a negative one means that the boundary binds it. Whether the guest would dissolve or precipitate isn't tested.", "known_errors": "In our tests on 14 cases in metals, twice the area moved the lowest segregation energy by 0.04 eV on average (6% of the mean size, and at most 0.20 eV), and the change in the work of separation by 0.05 eV on average (5% of the mean size, and at most 0.39 eV). Harder searches on other potentials found a form over 0.05 eV lower, in the bulk or at the boundary, in none of 40 random cases, and on the faces in 1 of 40.", "lab_check": "This sort missed its lab check, of segregation energies in metals. Differences between guests' enthalpies in one metal were off by 0.43 eV, or 139% of their measured size. The median of three of our higher-energy boundaries stood for a polycrystal. Ours is the lowest site's energy at 0 K, while a measurement is made hot, and averages over many sites.", "clean_boundary": {"method": "r²SCAN", "crystal": "bcc", "sigma": 9, "disorientation_deg": 38.94, "energy_J_m2": 2.092, "excess_volume_A": 0.28, "work_of_separation_J_m2": 4.62, "roomiest_hole_radius_A": 2.16, "roomiest_hole_radius_in_the_bulk_A": 1.76, "repeat_in_coincidence_cells": 1, "found_by": "A search of 4,079 trials on interatomic potentials, ranked by the learned PET-MAD, varied the grains' slide, the boundary's number of atoms and its repeat, at the crystal's composition. r²SCAN relaxed the lowest candidates, and this is the lowest of those that ended soundly, or the simplest that ties with it."}, "in_the_perfect_crystal": [{"form": "in place of Mo", "r²SCAN": {"site_without_the_guest": {"neighbours": "14 Mo at a mean 2.91 Å", "Voronoi_volume_A3": 15.6}, "guest_to_neighbours_A": {"Mo": [2.72, 2.72, 2.72, 2.72, 2.72, 2.72, 2.72, 2.72, 3.14, 3.14, 3.14, 3.14, 3.14, 3.14]}, "guest_Voronoi_volume_A3": 15.5, "largest_move_of_the_host_A": 0.01, "guest_Bader_charge_e": -1.04}}], "at_the_boundary": [{"form": "in place of Mo, on the plane (the tightest site)", "such_places_per_nm2": 4.75, "r²SCAN": {"site_without_the_guest": {"neighbours": "11 Mo at a mean 2.78 Å", "Voronoi_volume_A3": 15.1}, "guest_to_neighbours_A": {"Mo": [2.48, 2.5, 2.52, 2.61, 2.61, 2.61, 2.61, 2.86, 2.89, 3.09, 3.09]}, "guest_Voronoi_volume_A3": 13.9, "largest_move_of_the_host_A": 0.17, "guest_Bader_charge_e": -1.21, "segregation_energy_eV": -2.12}}, {"form": "interstitial, on the plane", "such_places_per_nm2": 9.5, "r²SCAN": {"nearest_site_of_the_clean_cell_A": 1.72, "guest_to_neighbours_A": {"Mo": [2.39, 2.41, 2.41, 2.43, 2.44, 2.47, 2.66, 2.92]}, "guest_Voronoi_volume_A3": 13.5, "largest_move_of_the_host_A": 0.74, "guest_Bader_charge_e": -1.12, "segregation_energy_eV": -1.89}}, {"form": "in place of Mo, 1.3 Å from the plane", "such_places_per_nm2": 4.75, "r²SCAN": {"site_without_the_guest": {"neighbours": "11 Mo at a mean 2.84 Å", "Voronoi_volume_A3": 16.3}, "guest_to_neighbours_A": {"Mo": [2.48, 2.59, 2.59, 2.64, 2.64, 2.67, 2.7, 2.92, 3.0, 3.03, 3.03]}, "guest_Voronoi_volume_A3": 15.1, "largest_move_of_the_host_A": 0.19, "guest_Bader_charge_e": -1.12, "segregation_energy_eV": -1.27}}, {"form": "interstitial, 1.1 Å from the plane", "such_places_per_nm2": 4.75, "r²SCAN": {"nearest_site_of_the_clean_cell_A": 1.16, "guest_to_neighbours_A": {"Mo": [2.39, 2.4, 2.44, 2.58, 2.58, 2.6, 2.6, 2.86]}, "guest_Voronoi_volume_A3": 13.9, "largest_move_of_the_host_A": 1.39, "guest_Bader_charge_e": -1.11, "segregation_energy_eV": -1.24}}, {"form": "interstitial, 1.4 Å from the plane", "such_places_per_nm2": 4.75, "r²SCAN": {"nearest_site_of_the_clean_cell_A": 1.15, "guest_to_neighbours_A": {"Mo": [2.24, 2.3, 2.46, 2.47, 2.54, 2.66, 2.66]}, "guest_Voronoi_volume_A3": 13.5, "largest_move_of_the_host_A": 1.09, "guest_Bader_charge_e": -1.08, "segregation_energy_eV": -0.95}}, {"form": "interstitial, 1.3 Å from the plane", "such_places_per_nm2": 4.75, "r²SCAN": {"nearest_site_of_the_clean_cell_A": 1.59, "guest_to_neighbours_A": {"Mo": [2.24, 2.3, 2.45, 2.46, 2.5, 2.66, 2.79]}, "guest_Voronoi_volume_A3": 13.5, "largest_move_of_the_host_A": 0.66, "guest_Bader_charge_e": -1.06, "segregation_energy_eV": -0.89}}, {"form": "in place of Mo, 0.9 Å from the plane (the roomiest site)", "such_places_per_nm2": 4.75, "r²SCAN": {"site_without_the_guest": {"neighbours": "12 Mo at a mean 3.05 Å", "Voronoi_volume_A3": 19.3}, "guest_off_that_site_A": 0.62, "guest_to_neighbours_A": {"Mo": [2.55, 2.58, 2.61, 2.62, 2.63, 2.85, 3.12, 3.14, 3.14, 3.16]}, "guest_Voronoi_volume_A3": 18.3, "largest_move_of_the_host_A": 0.26, "guest_Bader_charge_e": -0.91, "segregation_energy_eV": -0.13}}], "lowest_form": {"segregation_energy_eV": {"r²SCAN": -2.12, "PBEsol": -1.97, "RPBE": -1.92}, "agreement": "The methods agree on the sign. In r²SCAN, PBEsol and RPBE the boundary binds the guest. They span 0.20 eV, or 9% of the largest."}, "cohesion": {"method": "The cell is parted at the weakest cut that was found for the clean boundary (others may be as weak) by 13 Å of vacuum, with a dipole correction, and relaxed. The change in the work of separation is the guest's energy on the faces less that in its lowest form at the boundary (Rice and Wang's measure), so a positive one strengthens it and a negative one embrittles it. This is ideal brittle parting, with no plasticity, and it matters only as far as the guest gathers there. r²SCAN relaxed 3 of the potential's forms on the faces.", "lab_check": "This sort passed its lab check, of the sign of a guest's effect on cohesion in metals. Most of those measurements are loose, and the size of the change is unchecked.", "with_the_guest_in_its_lowest_form_on_or_just_under_either_face": {"form": "in place of Mo, 0.3 Å beneath the outermost plane of a face", "r²SCAN": {"site_without_the_guest": {"neighbours": "5 Mo at a mean 2.65 Å"}, "guest_to_neighbours_A": {"Mo": [2.47, 2.49, 2.52, 2.52, 2.67]}, "largest_move_of_the_host_A": 0.08, "guest_Bader_charge_e": -1.06, "change_in_work_function_eV": -0.01, "segregation_energy_eV": -3.18}, "change_in_work_of_separation_eV_per_guest": {"r²SCAN": -1.06, "PBEsol": -0.87, "RPBE": -1.01}, "at_this_coverage": {"r²SCAN": {"J_m2": -0.2, "percent_of_the_clean_work": -4.4}}, "agreement": "The methods agree on the sign. In r²SCAN, PBEsol and RPBE it lowers the work of separation of the boundary. They span 0.19 eV, or 18% of the largest."}, "with_the_guest_left_where_that_cut_finds_it": "the same form"}, "structure": {"about": "The lowest form at the boundary, relaxed in r²SCAN, in Å, from the guest outwards. The boundary is normal to z.", "cell": [[8.912, 0.0, 0.0], [0.0, 9.452, 0.0], [0.0, 0.0, 27.294]], "atoms": "P 0.00 0.00 0.00; Mo 0.00 -1.63 -1.87; Mo 0.00 2.50 0.06; Mo 0.00 -1.70 1.85; Mo -2.19 0.48 -1.33; Mo 2.19 0.48 -1.33; Mo 2.21 0.42 1.34; Mo -2.21 0.42 1.34; Mo 0.00 0.94 2.70; Mo 0.00 1.02 -2.71; Mo 2.19 -2.17 0.11; Mo -2.19 -2.17 0.11; Mo 2.23 2.99 1.98; Mo -2.23 2.99 1.98; Mo -2.22 -1.11 -3.42; Mo 2.22 -1.11 -3.42; Mo -2.22 -1.18 3.43; Mo 2.22 -1.18 3.43; Mo 2.23 3.05 -2.00; Mo -2.23 3.05 -2.00; Mo 0.00 -4.22 -1.34; Mo -4.46 -0.08 -0.01; Mo 0.00 -4.30 1.36; Mo 0.00 3.55 3.44; Mo 0.00 -0.58 -4.92; Mo 0.00 -0.66 4.92; Mo 0.00 3.62 -3.43; Mo -2.22 1.48 4.22; Mo 2.22 1.48 4.22; Mo 2.22 1.55 -4.22; Mo -2.22 1.55 -4.22; Mo -2.22 -3.69 -2.73; Mo 2.22 -3.69 -2.73; Mo -2.23 4.61 -0.01; Mo 2.23 4.61 -0.01; Mo 4.45 2.54 0.10; Mo -2.22 -3.77 2.74; Mo 2.22 -3.77 2.74; Mo -4.46 -1.67 -2.02; Mo -4.46 -1.72 1.99; Mo 0.00 -3.18 -4.22; Mo -4.46 0.96 2.75; Mo -4.45 1.02 -2.74; Mo 0.00 -3.26 4.23; Mo 0.00 1.97 5.68; Mo 0.00 2.06 -5.68; Mo -4.45 -4.21 -1.36; Mo 4.46 -4.26 1.35; Mo 4.46 3.55 3.43; Mo -2.22 -2.66 -5.70; Mo 2.23 -2.66 -5.70; Mo 4.46 -0.56 -4.94; Mo -4.46 -0.64 4.93; Mo -4.46 3.62 -3.43; Mo -2.23 -2.75 5.70; Mo 2.23 -2.75 5.70; Mo -2.22 -0.05 -6.40; Mo 2.23 -0.05 -6.40; Mo -2.23 4.08 4.94; Mo 2.23 4.08 4.94; Mo -2.22 -0.14 6.41; Mo 2.23 -0.14 6.41; Mo -2.23 4.16 -4.94; Mo 2.23 4.16 -4.94; Mo -4.45 -3.17 -4.23; Mo -4.45 -3.25 4.24; Mo -4.45 1.97 5.70; Mo 0.00 -2.13 -7.19; Mo -4.45 2.06 -5.70; Mo 0.00 -2.22 7.20; Mo 0.00 4.59 6.42; Mo 0.00 0.39 7.91; Mo 0.00 0.48 -7.91; Mo 0.00 4.67 -6.41; Mo -2.23 2.50 7.21; Mo 2.23 2.50 7.21; Mo -2.23 2.59 -7.20; Mo 2.23 2.59 -7.20; Mo -4.45 -2.13 -7.20; Mo -4.45 -2.22 7.21; Mo -4.45 4.59 6.41; Mo -4.45 0.39 7.92; Mo -4.45 0.48 -7.91; Mo -4.45 4.68 -6.41; Mo -2.22 -1.61 -8.68; Mo 2.23 -1.61 -8.68; Mo -2.22 -1.71 8.67; Mo 2.23 -1.71 8.67; Mo 0.00 3.01 8.67; Mo 0.00 3.11 -8.68; Mo -2.22 -4.24 -7.91; Mo 2.23 -4.24 -7.91; Mo -2.23 -4.34 7.92; Mo 2.23 -4.34 7.92; Mo -2.23 0.89 9.39; Mo 2.23 0.89 9.39; Mo -2.22 0.99 -9.38; Mo 2.23 0.99 -9.38; Mo 0.00 -3.74 -9.38; Mo 0.00 -3.84 9.39; Mo -4.45 3.01 8.67; Mo 0.00 -1.08 -10.18; Mo -4.45 3.11 -8.68; Mo 0.00 -1.18 10.18; Mo 0.00 1.52 -10.87; Mo 0.00 1.42 10.89; Mo -2.22 3.55 10.19; Mo 2.23 3.55 10.19; Mo -2.22 3.65 -10.18; Mo -4.45 -3.74 -9.38; Mo 2.23 3.65 -10.18; Mo -4.45 -3.84 9.39; Mo -4.45 -1.08 -10.18; Mo -4.45 -1.18 10.18; Mo -2.22 -3.20 -10.87; Mo 2.23 -3.20 -10.87; Mo -2.22 -3.31 10.89; Mo 2.23 -3.31 10.89; Mo -2.23 -0.61 11.61; Mo 2.23 -0.61 11.61; Mo -4.45 1.52 -10.87; Mo -4.45 1.42 10.90; Mo -2.23 -0.52 -11.65; Mo 2.23 -0.52 -11.65; Mo 0.00 4.12 11.61; Mo 0.00 4.21 -11.65; Mo 0.00 -2.67 -12.28; Mo 0.00 -2.79 12.29; Mo -2.23 1.94 12.29; Mo 2.23 1.94 12.29; Mo -2.23 2.05 -12.28; Mo 2.23 2.05 -12.28; Mo -4.45 4.12 11.61; Mo -4.45 4.21 -11.65; Mo -4.45 -2.67 -12.28; Mo -4.45 -2.79 12.29; Mo 0.00 -0.07 -13.44; Mo 0.00 2.56 13.63; Mo -2.23 -2.17 13.63; Mo 2.23 -2.17 13.63; Mo -4.45 -0.07 -13.44; Mo -2.23 4.66 -13.44; Mo 2.23 4.66 -13.44; Mo -4.45 2.56 13.63"}, "run_times": ["relaxations with the learned potential PET-MAD, which propose the guest's sites, 3 runs (128 to 144 atoms): 111 to 594 s each on 16 vCPUs (AMD EPYC).", "r²SCAN relaxation, 18 runs (128 to 145 atoms): 177 to 1,286 s each on 8 vCPUs (AMD EPYC).", "r²SCAN single point, with a search for lower electronic states, in the DFT code (128 atoms): 340 s on 16 vCPUs (AMD EPYC).", "r²SCAN single point, with a search for lower electronic states, in the DFT code, 9 runs (128 to 145 atoms): 34 to 87 s each on one H200.", "PBEsol stresses of the perfect crystal, for its lattice, in the DFT code (1 atoms): 5 s on 16 vCPUs (AMD EPYC).", "PBEsol single point, with a search for lower electronic states, in the DFT code, 2 runs (128 to 144 atoms): 23 to 26 s each on one H200.", "PBEsol single point, with a search for lower electronic states, in the DFT code, 2 runs (128 to 144 atoms): 144 to 545 s each on 16 vCPUs (AMD EPYC).", "RPBE stresses of the perfect crystal, for its lattice, in the DFT code (1 atoms): 4 s on 16 vCPUs (AMD EPYC).", "RPBE single point, with a search for lower electronic states, in the DFT code, 4 runs (128 to 144 atoms): 16 to 38 s each on one H200.", "RPBE single point, with a search for lower electronic states, in the DFT code, 2 runs (128 to 144 atoms): 100 to 686 s each on 16 vCPUs (AMD EPYC).", "r²SCAN single point, with a search for lower electronic states, in the DFT code, 3 runs (144 atoms): 54 to 105 s each on one H100.", "PBEsol single point, with a search for lower electronic states, in the DFT code, 2 runs (144 atoms): 27 to 36 s each on one H100.", "r²SCAN relaxation, 4 runs (144 to 145 atoms): 16 to 23 s each on one H200.", "r²SCAN relaxation (145 atoms): 21 s on one H100."]}